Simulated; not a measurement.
{"material": "Fm-3m Yb(111) on P-3m1 HfS₂(0001)", "family": "metals on semiconductors and insulators", "design": {"substrate": "HfS2", "film": "Yb", "fit": 1}, "method": "One abrupt interface between two stoichiometric slabs in vacuum, at 0 K, with the film strained to the substrate. Indices are on the axes of each space group's standard setting. Each crystal was relaxed beforehand in r²SCAN+rVV10 in VASP. The learned potential PET-MAD ranked its faces and endings, and with D3 chose the arrangement, and but for magnetic metals and some other magnets set the film's thinning and inner displacements and each slab's far face, which DFT holds as they are. r²SCAN+rVV10 in our DFT code (PAW, 480 eV, dipole correction) relaxed up to 6 Å on each side of the interface, and the same atoms of each slab alone, for up to three pairs of endings. The values are those of the pair with the highest work of separation less the cost of its two cuts, which is the potential's less what the bare slabs gain in DFT. Band edges are those of the unstrained bulk crystals in HSE06, plus any spin–orbit shift from r²SCAN in VASP, lined up by the atoms' potentials in each slab's middle, and followed to the interface along any field there.", "check_against_measurements": {"summary": "The barriers were compared with published measurements on 249 pairs, whatever face was measured and with a pair's two barriers related by its measured gap, and were 0.45 eV off for electrons and 0.53 for holes (root mean square), with the largest misses on wide gaps. Their differences between two substrates under one metal beat predicting none, though for electrons only narrowly without the gaps of over 5 eV, but those between two metals on one substrate didn't: they were 0.44 eV off against 0.38, though 70% of those measured at 0.2 eV or more had the right sign. The works were compared with those of 62 pairs, mostly from liquid drops on ceramics or glass and then raised by 28% (the median by which the solid metals' calculated surface energies exceed their liquids' measured surface tensions), and were 0.76 J/m² too high on average, most of all on nitrides, SiC and diamond, and their differences were worse than predicting none (1.04 against 0.54 J/m²). The dipole is unchecked. Where two metals' barriers were calculated to differ by 0.65 eV or more, the measured difference was typically a third of that, so a ranking of metals is the calculation's, and may not hold in real contacts. The 25 electron barriers that were calculated at 0.6 eV or less, with 1.5 eV or more for holes, were 0.5 eV too low on average. About a fifth of the library was added after this comparison: most of its magnets, ordered alloys and semimetals, every crystal of over 24 atoms, and those with Pr, Nd or a noble gas. Eleven electron barriers with those metals, seven of them Cr's, were then 0.77 eV off, or 0.43 without Cr on BN, which was 2.2 eV too low. Three more were stopped unfinished.", "properties": {"electron barrier": {"bar": "missed, with an error in a change of substrate of 0.63 eV, against a bar of 0.40 and 1.31 for predicting no change", "least_change_taken_as_resolved": "0.65 eV"}, "hole barrier": {"bar": "missed, with an error in a change of substrate of 0.80 eV, against a bar of 0.40 and 1.71 for predicting no change", "least_change_taken_as_resolved": "0.8 eV"}}, "failed": {"a barrier's change between two metals on one substrate": "an error of 0.44 eV, against a bar of 0.40 and 0.38 for predicting no change", "work of separation": "an error in a change of 1.04 J/m², against a bar of 0.45 and 0.54 for predicting no change"}}, "warnings": ["Nothing tests how far the two crystals would react in time, or whether this interface could be grown. Other faces, endings or oxygen contents can give very different values."], "caution": "Some of these results are doubtful; see the notes after them.", "substrate": {"formula": "HfS2", "space_group": "P-3m1", "lattice_lengths_A": [3.63, 3.63, 5.885], "face": "(0001)", "cells_in_the_ending": 1, "outer_planes_before_relaxing": "S, Hf at 1.4 Å, S at 2.9 Å", "on_the_relaxed_bare_face": "each element's outermost atom lies at a depth of 0.0 Å for S and 1.4 Å for Hf", "hse06_gap_eV": 1.85, "r2scan_rvv10_gap_without_spin_orbit_coupling_eV": 1.33, "spin_orbit_coupling_included": true, "bare_ionisation_energy_eV": 6.81, "bare_electron_affinity_eV": 4.96}, "film": {"formula": "Yb", "space_group": "Fm-3m", "lattice_lengths_A": [5.35, 5.35, 5.35], "face": "(111)", "cells_in_the_ending": 1, "outer_planes_before_relaxing": "Yb, Yb at 3.1 Å", "note": "The lattice lengths are the unstrained crystal's, and the bare levels the strained film's.", "bare_work_function_eV": 3.01}, "fit": "1 cell of Yb(111) on 1 of HfS₂(0001), with [01-1] along [11-20], in 11.4 Å² and 16 atoms; the film is strained by −4.0% and −4.0% in the plane and +0.9% along its normal", "values": {"electron_barrier_eV": 0.3, "hole_barrier_eV": 1.55, "work_of_separation_J_per_m2": 2.55, "shortest_distance_across_A": 2.72, "interface_dipole_eV": -2.25}, "standard_errors": {}, "definitions": {"electron_barrier_eV": "The substrate's conduction edge less the Fermi level.", "hole_barrier_eV": "The Fermi level less the substrate's valence edge.", "work_of_separation_J_per_m2": "The energy to part the interface into two relaxed slabs, with the film still strained.", "shortest_distance_across_A": "The shortest distance between an atom of the substrate and one of the film.", "interface_dipole_eV": "How far joining raises the film's levels against the substrate's, from where a common vacuum level puts them."}, "search": ["the learned potential PET-MAD, with D3's dispersion, relaxed 32 placings, and has a work of separation of 2.19 J/m² for this one", "HfS₂ ends, before relaxing and in one cell of its face, in S, Hf at 1.4 Å, S at 2.9 Å", "the potential has no spin, and was given Ca in place of Yb"], "other_endings": [], "bonding": "shortest distance across 2.72 Å (Yb–S, the film's atom first); contacts within 1.17 times their covalent radii and 0.7 Å of both atoms' shortest: Yb–S 26.3 per nm² at 2.72–2.73 Å", "structure": {"cell_A": [[3.63, 0.0, 0.0], [-1.815, 3.144, 0.0], [0.0, 0.0, 46.08]], "symbols": "S Hf S S Hf S S Hf S S Hf S Yb Yb Yb Yb", "substrate_atoms": 12, "positions_from_the_learned_potential_A": [[1.81, 1.04, 7.05], [1.81, 3.13, 8.48], [-0.0, 2.09, 9.92], [1.81, 1.05, 12.93], [0.0, 0.0, 14.36], [-0.0, 2.1, 15.8], [1.81, 1.05, 18.81], [0.0, 0.0, 20.25], [-0.0, 2.1, 21.68], [1.83, 1.05, 24.66], [0.01, 0.0, 26.06], [0.01, 2.1, 27.63], [1.84, 1.02, 39.03], [-1.79, 3.11, 35.85], [0.03, 2.08, 32.65], [1.82, 1.05, 29.47]], "relaxed_positions_A": [[1.81, 1.04, 7.05], [1.81, 3.13, 8.48], [-0.0, 2.09, 9.92], [1.81, 1.05, 12.93], [0.0, 0.0, 14.36], [0.0, 2.1, 15.8], [1.81, 1.05, 18.81], [0.0, 0.0, 20.25], [0.0, 2.1, 21.68], [1.82, 1.05, 24.74], [0.01, -0.0, 26.16], [0.01, 2.1, 27.7], [1.85, 1.02, 38.74], [-1.78, 3.11, 35.55], [0.04, 2.07, 32.52], [1.82, 1.05, 29.44]], "largest_force_eV_per_A": 0.009}, "notes_on_the_results": {"known_limit": "Against measurements of liquid metals on crystals with a gap, this method's works of separation did worse than predicting no change. They are those of ideal, clean faces, and can be many times the measured ones, above all on diamond, SiC and nitrides. "}, "run_times": ["structure search with the learned potential PET-MAD and D3 (16 atoms): 63 s on 16 vCPUs (AMD EPYC).", "r²SCAN+rVV10 potentials and edges of a bulk crystal in our DFT code (3 atoms): 5 s on 16 vCPUs (AMD EPYC).", "HSE06 band edges of a bulk crystal in our DFT code (3 atoms): 8 s on 16 vCPUs (AMD EPYC).", "r²SCAN+rVV10 relaxation of a slab in our DFT code, 2 runs (4 to 16 atoms): 38 to 294 s each on 16 vCPUs (AMD EPYC).", "r²SCAN+rVV10 single point of a slab in our DFT code, 2 runs (4 to 16 atoms): 32 to 169 s each on 16 vCPUs (AMD EPYC).", "r²SCAN+rVV10 relaxation of a slab in our DFT code (12 atoms): 11 s on 16 vCPUs (AMD EPYC).", "r²SCAN+rVV10 single point of a slab in our DFT code (12 atoms): 9 s on 16 vCPUs (AMD EPYC)."]}